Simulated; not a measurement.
{"formula": "CmBr3", "space_group": "Cmcm", "property": "effective masses", "method": {"name": "r²SCAN+rVV10 without spin–orbit coupling or phonons, as the bare bands' conductivity masses, averaged over each edge's carriers at 300 K", "program": "The DFT code and BoltzTraP2 26.3.1", "known_error": "We have no test on magnets or on bands as narrow as its electrons', whose masses depend strongly on the functional, and whose real carriers often hop as small polarons."}, "notes": ["The layers lie in the ac plane.", "A carrier's mass is the harmonic mean over directions.", "The distance to the next band is the least at one k-point, among the states within 0.1 eV of the edge.", "The masses are averaged over magnetic domains.", "The moments are held in their order, which a real crystal may have lost at 300 K. Another order, even of nearly the same energy, can halve or double a heavy mass.", "In reality an actinide's 5f bands are much changed by spin–orbit coupling and by correlation, which are left out, so the figures for any edge that is made of them are only a rough guide.", "The remaining notes are on the crystal's structure and ground state.", "Nearly all the compounds of Cm from which the hull is built are copies of like elements' compounds, so a missing competing phase is likelier than usual.", "The gap of a halide in r²SCAN+rVV10 is typically 25 to 35% too narrow, by our tests.", "With spin–orbit coupling a gap in r²SCAN+rVV10 is usually too narrow, so it needn't be nearer the real one than the gap without.", "r²SCAN+rVV10 can choose the wrong magnetic order, or give one to a crystal that really has none."], "structure": {"cell": {"a": 4.046, "b": 12.669, "c": 9.12}, "sites": [["Cm", "4c", 0, 0.2431, 0.25], ["Br", "4c", 0, 0.5816, 0.25], ["Br", "8f", 0, 0.1452, 0.5653]], "relaxed_in": "r²SCAN+rVV10", "starting_structure": "a guess, made by putting other elements into another crystal's structure, with its cell estimated from like compounds, by learned potentials and a fit to DFT's volumes"}, "values": {"electron_mass_mₑ": 10, "electron_masses_by_direction_mₑ": {"along a": 5.6, "along b": 11, "along c": 34}, "electron_mass_within_layers_mₑ": 9.6, "electron_density_of_states_mass_mₑ": 7.7, "effective_density_of_conduction_states_at_300_K_per_cm3": 5.4e+20, "distance_to_the_next_conduction_band_of_its_spin_eV": 0.0, "hole_mass_mₑ": 1.0, "hole_masses_by_direction_mₑ": {"along c": 0.42, "along b": 2.9, "along a": 4.6}, "hole_mass_within_layers_mₑ": 0.78, "hole_density_of_states_mass_mₑ": 1.7, "effective_density_of_valence_states_at_300_K_per_cm3": 5.8e+19, "distance_to_the_next_valence_band_of_its_spin_eV": 0.2}, "ground_state": {"method": "r²SCAN+rVV10", "program": "dft", "energy_above_hull_meV_per_atom": 0, "magnetic_order": "antiferromagnetic"}, "notes_on_the_results": {"notes": ["The magnetic cell is twice as large as the crystal's primitive cell. That folds the bands, so the next band can be the same one, brought from another wavevector."]}, "run_times": {"this_property": ["r²SCAN+rVV10 single point with band energies, 6 runs (16 atoms, 96 k-points, spin-polarised): from 52 s (bands at 40 k-points) to 3.7 min (bands at 201 k-points) on 16 vCPUs, summing to 13 min.", "BoltzTraP2, band interpolation and Boltzmann transport (16 atoms, 34 bands, 735 irreducible k-points): 32 s on 4 vCPUs (AMD EPYC).", "Together these used 3.5 vCPU-hours."]}}